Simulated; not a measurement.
{"material": "F-43m InAs(110) on P-4m2 InGaSb₂(100) [zincblende (110)]", "family": "junctions of semiconductors and insulators", "design": {"substrate": "InGaSb2", "film": "InAs", "fit": 1}, "method": "One abrupt interface between two stoichiometric slabs in vacuum, at 0 K, with the film strained to the substrate. Indices are on the axes of each space group's standard setting. Each crystal was relaxed beforehand in r²SCAN+rVV10 in VASP. The learned potential PET-MAD ranked its faces and endings, and with D3 chose the arrangement, and but for magnetic metals and some other magnets set the film's thinning and inner displacements and each slab's far face, which DFT holds as they are. r²SCAN+rVV10 in our DFT code (PAW, 480 eV, dipole correction) relaxed up to 6 Å on each side of the interface, and the same atoms of each slab alone, for up to three pairs of endings. The values are those of the pair with the highest work of separation less the cost of its two cuts, which is the potential's less what the bare slabs gain in DFT. Band edges are those of the unstrained bulk crystals in HSE06, plus any spin–orbit shift from r²SCAN in VASP, lined up by the atoms' potentials in each slab's middle, and followed to the interface along any field there.", "check_against_measurements": {"summary": "The valence offsets were compared with published measurements on 103 pairs, whatever face was measured, and the conduction offsets on 40, many of them derived from measured gaps. They were 0.91 and 0.93 eV off (root mean square). Half of the valence offsets were within 0.38 eV, but 19 missed by over 1 eV, and the worst by 3.9 eV. Sorted afterwards, those with a face that is said to be made neutral by a partly filled plane, or with a warning of a field, did no better than predicting no change, and those with a gap of over 6 eV were about 1.2 eV off. The work and the dipole are unchecked. About a fifth of the library was added after this comparison: most of its magnets, ordered alloys and semimetals, every crystal of over 24 atoms, and those with Pr, Nd or a noble gas.", "properties": {"valence offset": {"bar": "missed, with a mean error in a change of 0.92 eV, against a bar of 0.35 and 1.76 for predicting no change", "least_change_taken_as_resolved": "0.95 eV"}, "conduction offset": {"bar": "missed, with a mean error in a change of 0.70 eV, against a bar of 0.35 and 1.42 for predicting no change", "least_change_taken_as_resolved": "0.95 eV"}}}, "known_limit": "Our DFT code often warns that a k-mesh, which is shifted off Γ, lacks the crystal's symmetry. For 107 bulk crystals with that warning, the HSE06 gaps were within 0.1 eV of VASP's. Its effect on the slabs is untested.", "warnings": ["Under this face, InGaSb₂'s ordered cell has planes with unlike shares of In and Ga, where a random alloy's are alike. So its bare levels and the values belong to this ordering and ending, and needn't be the alloy's.", "InGaSb₂ is a small ordered cell, which stands for a crystal whose mixed atoms are usually disordered. Its gap and band edges may differ from a random one's by a few tenths of an eV.", "Nothing tests how far the two crystals would react in time, or whether this interface could be grown. Other faces, endings or oxygen contents can give very different values."], "caution": "Some of these results are doubtful; see the notes after them.", "substrate": {"formula": "InGaSb2", "space_group": "P-4m2", "lattice_lengths_A": [4.445, 4.445, 6.388], "face": "(100)", "cells_in_the_ending": 1, "outer_planes_before_relaxing": "GaSb, InSb at 2.2 Å", "on_the_relaxed_bare_face": "each element's outermost atom lies at a depth of 0.0 Å for Sb, 0.9 Å for Ga and 2.4 Å for In", "hse06_gap_eV": 0.11, "r2scan_rvv10_gap_without_spin_orbit_coupling_eV": 0.06, "spin_orbit_coupling_included": true, "bare_ionisation_energy_eV": 4.59, "bare_electron_affinity_eV": 4.47}, "film": {"formula": "InAs", "space_group": "F-43m", "lattice_lengths_A": [6.088, 6.088, 6.088], "face": "(110)", "cells_in_the_ending": 1, "outer_planes_before_relaxing": "InAs, InAs at 2.2 Å", "on_the_relaxed_bare_face": "each element's outermost atom lies at a depth of 0.0 Å for As and 0.7 Å for In", "note": "The lattice lengths are the unstrained crystal's, and the bare levels the strained film's.", "hse06_gap_eV": 0.29, "r2scan_rvv10_gap_without_spin_orbit_coupling_eV": 0.12, "spin_orbit_coupling_included": true, "bare_ionisation_energy_eV": 5.26, "bare_electron_affinity_eV": 4.96}, "fit": "1 cell of InAs(110) on 1 of InGaSb₂(100), with [1-10] along [010], in 28.4 Å² and 42 atoms; the film is strained by +4.9% and +3.2% in the plane and −2.8% along its normal", "values": {"valence_offset_eV": -0.64, "conduction_offset_eV": -0.46, "work_of_separation_J_per_m2": 1.27, "shortest_distance_across_A": 2.48, "interface_dipole_eV": 0.03, "alignment": "a broken gap (type III), with the lower conduction edge in InAs and the higher valence edge in InGaSb₂"}, "standard_errors": {"valence_offset_eV": 0.2, "conduction_offset_eV": 0.2, "interface_dipole_eV": 0.21, "shortest_distance_across_A": 0.08}, "definitions": {"valence_offset_eV": "The film's valence edge less the substrate's.", "conduction_offset_eV": "The film's conduction edge less the substrate's.", "work_of_separation_J_per_m2": "The energy to part the interface into two relaxed slabs, with the film still strained.", "shortest_distance_across_A": "The shortest distance between an atom of the substrate and one of the film.", "interface_dipole_eV": "How far joining raises the film's levels against the substrate's, from where a common vacuum level puts them.", "standard_errors": "Rough allowances for tied endings, a field in a slab, charge in r²SCAN's bands or a semimetal's gap on the k-mesh. They aren't statistical, and leave out the method's own error."}, "search": ["the learned potential PET-MAD, with D3's dispersion, relaxed 32 placings of 2 pairs of endings, and has a work of separation of 1.28 J/m² for this one", "InGaSb₂ ends, before relaxing and in one cell of its face, in GaSb, InSb at 2.2 Å", "InAs ends, before relaxing and in one cell of its face, in InAs, InAs at 2.2 Å", "InGaSb₂'s indices are on its ordered cell's axes, and its (100) is the (110) face of its parent zincblende"], "other_endings": ["in the same DFT with InGaSb₂ ending in InSb, GaSb at 2.2 Å, which ranks 0.00 J/m² behind: valence offset −0.65 eV, conduction offset −0.47 eV, dipole +0.17 eV and work of separation 1.27 J/m², with a bare ionisation energy of 4.44 eV for InGaSb₂ and As–In nearest across (its joined cell's furthest atom, of Sb, moved 0.07 Å; less sure, for charge in r²SCAN's own bands)", "another pair of endings ties with the first, in this ranking or in the potential's alone, so its values could have come first"], "bonding": "shortest distance across 2.48 Å (As–Ga, the film's atom first); contacts within 1.17 times their covalent radii and 0.7 Å of both atoms' shortest: As–Ga 3.5 per nm² at 2.48 Å, In–Sb 3.5 per nm² at 2.83 Å", "structure": {"cell_A": [[4.445, 0.0, 0.0], [0.0, 6.388, 0.0], [0.0, 0.0, 57.6]], "symbols": "In Sb Ga Sb In Sb Ga Sb In Sb Ga Sb In Sb Ga Sb In Sb Ga Sb In As In As In As In As In As In As In As In As In As In As In As", "substrate_atoms": 20, "positions_from_the_learned_potential_A": [[4.44, 5.94, 7.88], [2.22, 4.46, 7.13], [2.23, 3.25, 9.51], [0.0, 1.75, 9.57], [0.0, 0.0, 11.79], [2.22, 4.68, 11.79], [2.22, 3.19, 14.01], [0.0, 1.71, 14.01], [0.0, 0.0, 16.23], [2.22, 4.68, 16.23], [2.22, 3.19, 18.45], [0.0, 1.71, 18.45], [0.0, 0.0, 20.68], [2.22, 4.68, 20.68], [2.22, 3.19, 22.9], [4.44, 1.71, 22.89], [4.43, 0.01, 25.13], [2.21, 4.68, 25.11], [2.21, 3.21, 27.35], [4.43, 1.69, 27.36], [4.41, 5.74, 49.76], [2.19, 4.48, 50.47], [2.2, 2.98, 48.27], [4.42, 1.45, 48.19], [4.42, 6.16, 46.08], [2.2, 4.6, 46.13], [2.2, 2.98, 44.02], [4.42, 1.43, 44.02], [4.42, 6.17, 41.93], [2.19, 4.62, 41.93], [2.2, 2.98, 39.84], [4.42, 1.43, 39.84], [4.42, 6.17, 37.74], [2.19, 4.62, 37.74], [2.2, 2.98, 35.65], [4.42, 1.43, 35.65], [4.42, 6.16, 33.59], [2.2, 4.62, 33.55], [2.2, 2.97, 31.48], [4.42, 1.44, 31.52], [4.43, 6.17, 29.46], [2.21, 4.64, 29.36]], "relaxed_positions_A": [[4.44, 5.94, 7.88], [2.22, 4.46, 7.13], [2.23, 3.25, 9.51], [0.0, 1.75, 9.57], [0.0, 0.0, 11.79], [2.22, 4.68, 11.79], [2.22, 3.19, 14.01], [0.0, 1.71, 14.01], [0.0, 0.0, 16.23], [2.22, 4.68, 16.23], [2.22, 3.19, 18.45], [0.0, 1.71, 18.45], [0.0, 0.0, 20.68], [2.22, 4.68, 20.68], [2.22, 3.19, 22.89], [4.44, 1.71, 22.89], [4.44, 0.01, 25.12], [2.21, 4.68, 25.12], [2.21, 3.21, 27.35], [4.43, 1.69, 27.36], [4.42, 5.75, 49.81], [2.2, 4.49, 50.52], [2.2, 2.99, 48.31], [4.42, 1.46, 48.23], [4.43, 6.17, 46.12], [2.2, 4.61, 46.17], [2.2, 2.99, 44.06], [4.42, 1.44, 44.06], [4.42, 6.18, 41.97], [2.2, 4.64, 41.97], [2.2, 2.99, 39.88], [4.42, 1.44, 39.88], [4.42, 6.18, 37.79], [2.2, 4.64, 37.79], [2.2, 2.99, 35.69], [4.42, 1.44, 35.69], [4.42, 6.17, 33.61], [2.2, 4.63, 33.58], [2.2, 2.98, 31.48], [4.42, 1.44, 31.54], [4.43, 6.18, 29.46], [2.21, 4.64, 29.37]], "largest_force_eV_per_A": 0.022}, "notes_on_the_results": {"warnings": ["r²SCAN inverts InGaSb₂'s bands, at least with spin–orbit coupling, so its shifts are those of its p and s levels at Γ, which were told apart once beforehand. Its edges are less sure for that.", "r²SCAN all but closes InAs's gap, so its edges are less sure.", "In r²SCAN's narrower gaps the two crystals' bands overlap, so charge that passes between them may make the offsets too small."]}, "run_times": ["structure search with the learned potential PET-MAD and D3 (42 atoms): 157 s on 16 vCPUs (Intel Xeon).", "r²SCAN+rVV10 potentials and edges of a bulk crystal in our DFT code, 2 runs (2 to 4 atoms): 4 s each on 16 vCPUs (AMD EPYC).", "HSE06 band edges of a bulk crystal in our DFT code, 2 runs (2 to 4 atoms): 6 s each on 16 vCPUs (AMD EPYC).", "r²SCAN+rVV10 relaxation of a slab in our DFT code, 5 runs (20 to 42 atoms): 28 to 150 s each on 16 vCPUs (AMD EPYC, Intel Xeon).", "r²SCAN+rVV10 single point of a slab in our DFT code, 5 runs (20 to 42 atoms): 13 to 76 s each on 16 vCPUs (AMD EPYC, Intel Xeon)."]}